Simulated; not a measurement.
{"formula": "Mg2Pt3Sb", "space_group": "R-3m", "property": "plasma frequency and Fermi velocity", "method": {"name": "r²SCAN", "program": "The DFT code and BoltzTraP2 26.3.1", "known_error": "In our tests on 28 metals, its plasma frequencies missed the measured ones by 13% in the median and were mostly too high, most of all in the magnets Fe and FeSn, at 1.7 and 2.6 times the measured."}, "notes": ["BoltzTraP2 interpolated the bands from 1469 irreducible k-points. The sums over the Fermi surface are at 300 K, without spin–orbit coupling. The plasma frequency is Drude's, unscreened. All electrons are taken to have one mean free path λ, which isn't calculated. Correlations that make electrons heavier are left out."], "structure": {"cell": {"a": 5.516, "c": 12.39}, "sites": [["Mg", "6c", 0, 0, 0.3749], ["Pt", "9d", 0.5, 0, 0.5], ["Sb", "3a", 0, 0, 0]], "relaxed_in": "r²SCAN", "starting_structure": "a guess, made by putting other elements into a structure that a learned potential had relaxed, and scaling its cell"}, "values": {"plasma_frequency_eV": 5.58, "rms_fermi_velocity_1e5_m_per_s": 7.92, "resistivity_times_mean_free_path_1e-16_ohm_m2": 13.8, "lowest_plasma_frequency_eV": 3.72, "highest_plasma_frequency_eV": 8.1, "resistivity_times_mean_free_path_along_best_axis_1e-16_ohm_m2": 7.15, "resistivity_times_mean_free_path_along_worst_axis_1e-16_ohm_m2": 25.9}, "ground_state": {"method": "r²SCAN", "program": "dft", "energy_above_hull_meV_per_atom": 180, "magnetic_order": "none"}, "notes_on_the_results": {"notes": ["The plasma frequency is 3.72 eV in the ab plane and 8.10 along c, with a root mean square of 5.58. On their own k-mesh, these sums have 0.34 states per eV and atom at the Fermi level.", "The resistivity times λ is 25.9 × 10⁻¹⁶ Ω m² in the ab plane and 7.15 along c, with a harmonic mean of 13.8."]}, "run_times": {"this_property": ["r²SCAN single point with band energies, 2 runs (6 atoms, 484 k-points): 13 s (bands at 85 k-points) and 15 s (bands at 231 k-points) on 4 vCPUs (AMD EPYC).", "r²SCAN single point with band energies, 5 runs (6 atoms, 484 k-points): from 9 s (bands at 320 k-points) to 17 s (bands at 1,469 k-points) on 16 vCPUs (AMD EPYC), summing to 55 s.", "BoltzTraP2, band interpolation and Boltzmann transport, 4 runs (6 atoms, 4 bands): from 9 s (85 irreducible k-points) to 18 s (1,469 irreducible k-points) on 4 vCPUs (AMD EPYC), summing to 48 s.", "Together these used 20 vCPU-minutes."]}}